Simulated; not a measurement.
{"film": "amorphous InGaZnO₄", "defect": "one added F", "series": "Added F atoms in amorphous InGaZnO₄, from site to site", "method": "Plane-wave PAW DFT in our DFT code, at the one k-point (¼, ¼, ¼) and at the film's own fixed lattice. r²SCAN found the structures, with the middle of a smooth cutoff at 330 eV in the searches and then at 540 eV. HSE06, DD-PBE0 and HISS are single points at those structures, at 510 eV. DD-PBE0 has 1/ε∞ = 0.276 of exact exchange, by the film's calculated ε∞, and HISS is a double range-separated hybrid. An even number of electrons was relaxed without spin, and then tested for a lower magnetic state in r²SCAN, but not in the hybrids. \"HSE06, relaxed\" is no single point, but has each structure converged again in HSE06. At each charge DFT relaxed starting structures about the site. Where a first round of those gave a form of the wanted sort, with an even number of electrons, a learned potential proposed more. The lowest form of that sort was taken, which needn't be the lowest in the cell. Where hops were searched, it then settled, step by step, into any lower minimum that it reaches with its charge kept, either over less than 0.2 eV or, if that minimum is no hop away, by a way no higher than its lowest hop. The film wasn't annealed about it. Only the ion F⁻ was searched, between the film's atoms or in the place of an O that it pushes out. The first starts lay within about 3.5 Å of the chosen O, and were followed wherever they relaxed to. A hop moves the defect by over 1.5 Å, or changes which anions are bonded to each other. It keeps its charge all the way, and in r²SCAN has a barrier back of at least 0.15 eV. Ways on which the charge leaves for a band weren't aimed at, and don't count. A move of under 2.5 Å counts only if the ion both loses a metal and gains one. Changing places with an O was hardly searched. A hop may only cross the void that it's in, and leaving that can take several times as much, so the lowest doesn't show how mobile it is. A hop's barrier is r²SCAN's highest saddle over the start, with no zero-point energy or correction for images. Where it has several, those within 0.1 eV of that one were tested too, and some lower ones, as where its prefactor is large. Its rate adds the waiting time over any of them that lengthens the wait by a quarter or more in some method. An untested one may still be the slowest. A rate is along that one way, and counts no time in any minimum but the start. A hop's end may fall further. A single hop may be undone, so these aren't the activation energies of diffusion. Climbing-image nudged elastic bands (NEBs) ran towards the likeliest neighbouring minima. A saddle was sought at each hump, and any that converged was relaxed down both sides, until saddles, or NEBs with no hump, joined the two ends, or a few rounds had run. The lowest hops found are given, with each sort of end in turn. Rates are from harmonic transition-state theory with quantum modes and no thermal expansion, times Skodje and Truhlar's tunnelling factor for a parabolic barrier. A prefactor is one saddle's rate divided by exp(−barrier/kT), so it includes the zero-point energy, which the barrier leaves out. Every method's rate has r²SCAN's prefactor, in which any other mode within 15 cm⁻¹ of zero counts as 15. The modes are the whole cell's, at the lower cutoff. Structures and charges are r²SCAN's. A way that was still unjoined after a few rounds of NEBs was dropped, unless those put it under every joined hop, in which case more were run. In, Ga and Zn count as bonded to O, F or N within 2.65, 2.35 and 2.5 Å, and to Cl within 0.35 more. Two anions are bonded within 2.1 Å, or 2.3 with Cl. A metal's count of O leaves out an added O₂. Its bond to O is broken or made if it passes that length by 0.15 Å on both sides.", "film's_making": "The film is modelled by 8 cubic, periodic and stoichiometric cells of 168 atoms, with no surface and no hydrogen of their own. A learned potential cooled each from a melt, at 10 K/ps from 1,900 to 700 K, at no pressure. r²SCAN relaxed the cells to zero pressure, though a cube keeps a shear stress of about 1 GPa, and aged them: it put a vacancy (neutral, and +2) or a proton at each O, or a hydride beside each metal atom, relaxed, undid that and relaxed again, and kept any form that was over 0.04 eV lower with no O–O or metal–metal bond. A wider search can still find lower ones. A sputtered or ALD film isn't made so, and its structure may differ.", "known_errors": "At 14 sites of seven such defects in two compositions, r²SCAN's search was repeated with about twice the starts and paths. Two, of F and Cl in an O's place, found lower starts and hadn't ended. Of the others' 14 lowest barriers, eight stayed within 0.05 eV, and six fell, by 3 to 23%, so a lower hop is often missed. Converged again in cells four times as large, in r²SCAN at the lower cutoff, 13 barriers moved by 0.06 eV (root mean square; 4% of their mean), and one of them by about 20%. Another, which moves 26 atoms, didn't converge there. At the same structures, 94 r²SCAN barriers, none of them O₂'s, differed in VASP by 0.05 eV (root mean square; 4% of their mean), and the oxide ion's by 9%. Against the RPA at the same structures, 131 barriers of F, Cl, N₂ and the oxide ion differed by 8% in r²SCAN, 4% in HSE06, 5% in DD-PBE0 and 14% in HISS (root mean squares, over their mean of 1.3 eV). These defects' prefactors weren't tested, and nor was the harmonic approximation.", "lab_check": "We know of no measured barrier or rate that is surely this defect's, so these values are unchecked.", "cell": {"atoms": "In24 Ga24 Zn24 O96", "side_Å": 12.85, "film's_density_g/cm³": 5.84}, "site": "cell 7, site 114, an O that was chosen at random, apart from its cell's others", "charges": [{"charge": "−1", "start": {"it_is": "a fluoride ion", "its_anions": [{"atom": "F", "its_metals_(and_how_many_O_each_has)": "Zn at 1.96 Å (3 O), Ga at 2.00 Å (5 O)", "Bader_charge_e": -0.8}]}, "search": "21 relaxations at neighbouring places, 18 NEBs and 16 saddles, some of which may be the same", "hops": [{"hop": "F changes places with an O", "its_move_Å": 2.94, "its_metals": {"kept": "none", "lost": "GaZn", "gained": "In2Zn"}, "saddles_on_the_way": 3, "at_the_highest": "a rearrangement on the way", "film's_change": {"furthest_move": "F by 2.94 Å", "move_over_0.5_Å": "1 F, 3 O, 2 In and 1 Zn", "bonds_broken": "2 In–O and 2 Zn–O", "bonds_made": "2 In–O, 1 Ga–O and 2 Zn–O"}, "saddle": {"its_unstable_mode_moves_most": "O", "its_anions": [{"atom": "F", "its_metals_(and_how_many_O_each_has)": "In at 2.05 Å (5 O), Zn at 2.17 Å (4 O), In at 2.19 Å (5 O)", "Bader_charge_e": -0.8}], "moving_O's_metals": "Zn at 1.84 Å (4 O), Ga at 1.94 Å (6 O), In at 2.15 Å (6 O)", "atoms_within_3.5_Å_of_the_moving_O_xyz": "O 0.00 0.00 0.00; Zn -0.50 -0.43 -1.72; Ga -0.20 -1.41 1.31; In 1.08 1.55 1.04; O 1.01 -0.21 2.34; O -1.64 -0.49 2.23; Zn -2.38 0.97 1.17; O -1.41 -2.47 0.21; O 1.40 -2.55 0.54; O 1.46 -0.89 -2.43; In 2.65 -1.19 -0.70; O 2.86 0.98 -0.07; O -0.72 2.04 2.15; O -0.36 1.23 -2.86; O 0.33 3.27 -0.11; O -2.23 2.60 -0.01", "imaginary_wavenumber_cm⁻¹": 70}, "end": {"it_is": "a fluoride ion", "its_anions": [{"atom": "F", "its_metals_(and_how_many_O_each_has)": "In at 2.10 Å (4 O), In at 2.11 Å (5 O), Zn at 2.36 Å (4 O)", "Bader_charge_e": -0.79}]}, "end_over_the_start_eV": {"r²SCAN": 0.31, "HSE06": 0.23, "DD-PBE0": 0.21, "HISS": 0.15, "HSE06, relaxed": 0.22}, "barrier_eV": {"r²SCAN": 1.11, "HSE06": 1.22, "DD-PBE0": 1.23, "HISS": 1.32, "HSE06, relaxed": 1.22}, "barrier's_range_across_methods": {"eV": 0.22, "percent_of_their_mean": 18}, "zero-point_change_eV": -0.01, "other_saddles_that_slow_it": [{"over_r²SCAN's_highest_eV": {"r²SCAN": -0.04, "HSE06": -0.16, "DD-PBE0": -0.19, "HISS": -0.3}, "imaginary_wavenumber_cm⁻¹": 22, "zero-point_change_eV": 0.05, "prefactor_THz": {"100 °C": 1.3, "250 °C": 1.8, "400 °C": 2.0}}], "rates": {"100 °C": {"prefactor_THz": 12.0, "log10_of_the_rate_per_second": {"r²SCAN": -2.4, "HSE06": -3.5, "DD-PBE0": -3.6, "HISS": -4.8, "HSE06, relaxed": -3.4}, "range_in_decades": 2.4}, "250 °C": {"prefactor_THz": 11.0, "log10_of_the_rate_per_second": {"r²SCAN": 1.8, "HSE06": 1.2, "DD-PBE0": 1.1, "HISS": 0.3, "HSE06, relaxed": 1.3}, "range_in_decades": 1.5}, "400 °C": {"prefactor_THz": 11.0, "log10_of_the_rate_per_second": {"r²SCAN": 4.2, "HSE06": 3.8, "DD-PBE0": 3.7, "HISS": 3.1, "HSE06, relaxed": 3.8}, "range_in_decades": 1.0}}, "notes": ["Its rates count the other saddle given too, while the barrier and the prefactor beside them are those of r²SCAN's highest alone. A height over it is from single points at both saddles, as the search left them, with spin tested only at a narrow gap. Relaxed HSE06 takes HSE06's."]}, {"hop": "F moves to another place", "its_move_Å": 3.19, "its_metals": {"kept": "none", "lost": "GaZn", "gained": "GaZn"}, "saddles_on_the_way": 1, "film's_change": {"furthest_move": "F by 3.19 Å", "move_over_0.5_Å": "1 F and 1 O", "bonds_broken": "1 In–O and 1 Zn–O", "bonds_made": "1 Zn–O"}, "saddle": {"its_unstable_mode_moves_most": "F", "its_anions": [{"atom": "F", "its_metals_(and_how_many_O_each_has)": "Ga at 1.99 Å (4 O), Zn at 2.24 Å (4 O)", "Bader_charge_e": -0.82}], "atoms_within_3.5_Å_of_the_moving_F_xyz": "F 0.00 0.00 0.00; Ga -0.96 1.43 0.99; Zn 0.76 1.43 -1.55; O -0.89 2.11 -0.72; O -0.99 -0.17 2.19; Ga -1.37 -1.75 1.11; O 0.12 -2.49 0.20; O 0.42 -0.62 -2.42; Ga 1.04 -1.94 -1.28; Zn -1.46 -0.95 -2.07; O 0.34 2.30 1.95; O 2.72 -1.42 -0.73; O 2.19 2.28 -0.49; O -2.50 -2.05 -0.67; Ga 0.45 -0.06 3.37; O 2.12 -0.39 2.70", "imaginary_wavenumber_cm⁻¹": 135}, "end": {"it_is": "a fluoride ion", "its_anions": [{"atom": "F", "its_metals_(and_how_many_O_each_has)": "Zn at 2.07 Å (4 O), Ga at 2.09 Å (4 O)", "Bader_charge_e": -0.82}]}, "end_over_the_start_eV": {"r²SCAN": 1.03, "HSE06": 1.14, "DD-PBE0": 1.17, "HISS": 1.34, "HSE06, relaxed": 1.13}, "barrier_eV": {"r²SCAN": 1.38, "HSE06": 1.47, "DD-PBE0": 1.49, "HISS": 1.61, "HSE06, relaxed": 1.46}, "barrier's_range_across_methods": {"eV": 0.23, "percent_of_their_mean": 15}, "zero-point_change_eV": -0.03, "rates": {"100 °C": {"prefactor_THz": 20.0, "log10_of_the_rate_per_second": {"r²SCAN": -5.4, "HSE06": -6.5, "DD-PBE0": -6.8, "HISS": -8.5, "HSE06, relaxed": -6.4}, "range_in_decades": 3.1}, "250 °C": {"prefactor_THz": 18.0, "log10_of_the_rate_per_second": {"r²SCAN": -0.1, "HSE06": -0.9, "DD-PBE0": -1.1, "HISS": -2.3, "HSE06, relaxed": -0.8}, "range_in_decades": 2.2}, "400 °C": {"prefactor_THz": 18.0, "log10_of_the_rate_per_second": {"r²SCAN": 2.9, "HSE06": 2.3, "DD-PBE0": 2.1, "HISS": 1.2, "HSE06, relaxed": 2.3}, "range_in_decades": 1.7}}}], "barriers_of_the_other_hops_that_were_found,_in_r²SCAN_at_the_lower_cutoff_eV": [1.85, 1.95]}], "note_on_the_runs": "A run of rough relaxations has up to four, with the time of all and the steps of the longest.", "run_times": ["rough r²SCAN relaxations of a search, in our DFT code, 6 runs (169 atoms): 163 to 668 s each on 4 vCPUs (AMD EPYC).", "rough r²SCAN bands, with their saddles and descents, in our DFT code, 18 runs (169 atoms): 210 to 4,239 s each on 4 vCPUs (AMD EPYC, AMD EPYC 9755, Intel Xeon).", "r²SCAN saddle search and single point, in our DFT code, 2 runs (169 atoms): 220 to 254 s each on 8 vCPUs (AMD EPYC, Intel Xeon).", "single points in HSE06, DD-PBE0, HISS, with the search for lower states, in our DFT code, 4 runs (169 atoms): 39 to 71 s each on one H100.", "HSE06 saddle search and single point, in our DFT code, 2 runs (169 atoms): 31 to 32 s each on one H100.", "r²SCAN relaxation and single point, in our DFT code, 2 runs (169 atoms): 137 to 180 s each on 8 vCPUs (AMD EPYC).", "HSE06 relaxation and single point, in our DFT code, 2 runs (169 atoms): 30 to 43 s each on one H100.", "the whole cell's rough r²SCAN force constants, by finite differences, in our DFT code, 5 runs (169 atoms): 200 to 243 s each on one H100.", "single points in r²SCAN, HSE06, DD-PBE0, HISS, with the search for lower states, in our DFT code, 3 runs (169 atoms): 50 to 86 s each on one H100."]}